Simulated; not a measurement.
{"series": "added HX (0.8 per nm², or 1/5 for each (1×1) cell of the unreconstructed face), on bare α-Al₂O₃(1-102)", "what_changes": "the halogen X", "about": "These values are gathered from the members' own records, and the series may have further members that aren't given here. A pair of members is compared in the methods that have both. The methods disagree on it if two put it in opposite orders, each by more than any stated margin, and it's otherwise too close to tell if one is within that margin. Signs are counted likewise. A percentage is null where the mean size is within the margin. Agreement between methods doesn't show that they're right.", "quantities": [{"quantity": "the mean energy of HX(g) → HX(surface, split or whole), in eV", "methods_and_checks": ["r²SCAN+rVV10, on the lowest structures that a search on learned potentials and DFT's relaxations found. A mean or a change counts from the starting surface. RPBE, rev-vdW-DF2 and HSE06 are single points on the r²SCAN+rVV10 structures and lattice, and of those only rev-vdW-DF2 has dispersion. The cell keeps the untreated lattice, so a modified layer can be strained. Energies have no zero-point, thermal or spin–orbit terms, and none is a barrier. These values haven't been checked against measurements."], "members": [{"member": "F", "note": "The added atoms lie on the surface, and break none of its back bonds. Still whole: 0 of the 1 HF.", "r²SCAN+rVV10": -2.25, "RPBE": -1.75, "rev-vdW-DF2": -2.08, "HSE06": -1.98}, {"member": "Cl", "note": "The added atoms lie on the surface, and break none of its back bonds. Still whole: 0 of the 1 HCl.", "r²SCAN+rVV10": -2.04, "RPBE": -1.44, "rev-vdW-DF2": -1.86, "HSE06": -1.76}, {"member": "Br", "note": "The added atoms lie on the surface, and break none of its back bonds. Still whole: 0 of the 1 HBr.", "r²SCAN+rVV10": -2.05, "RPBE": -1.41, "rev-vdW-DF2": -1.85, "HSE06": -1.76}], "agreement": {"margin": 0.03, "all methods": {"on_each_member's_sign": {"agree": 3, "disagree": 0}, "on_each_pair's_order": {"agree": 2, "disagree": 0, "too_close_to_tell": 1}}, "RPBE against r²SCAN+rVV10": {"on_each_member's_sign": {"agree": 3, "disagree": 0}, "on_each_pair's_order": {"agree": 2, "disagree": 0, "too_close_to_tell": 1}, "mean_difference": 0.58, "mean_absolute_difference_as_percent_of_the_mean_size": 27.4, "mean_absolute_difference_in_changes_between_members_as_percent_of_their_mean_size": 66.7}, "rev-vdW-DF2 against r²SCAN+rVV10": {"on_each_member's_sign": {"agree": 3, "disagree": 0}, "on_each_pair's_order": {"agree": 2, "disagree": 0, "too_close_to_tell": 1}, "mean_difference": 0.183, "mean_absolute_difference_as_percent_of_the_mean_size": 8.7, "mean_absolute_difference_in_changes_between_members_as_percent_of_their_mean_size": 14.3}, "HSE06 against r²SCAN+rVV10": {"on_each_member's_sign": {"agree": 3, "disagree": 0}, "on_each_pair's_order": {"agree": 2, "disagree": 0, "too_close_to_tell": 1}, "mean_difference": 0.28, "mean_absolute_difference_as_percent_of_the_mean_size": 13.2, "mean_absolute_difference_in_changes_between_members_as_percent_of_their_mean_size": 9.5}}}, {"quantity": "the rise of the vacuum level over the slab's inside, in eV", "methods_and_checks": ["r²SCAN+rVV10, on the lowest structures that a search on learned potentials and DFT's relaxations found. A mean or a change counts from the starting surface. RPBE, rev-vdW-DF2 and HSE06 are single points on the r²SCAN+rVV10 structures and lattice, and of those only rev-vdW-DF2 has dispersion. The cell keeps the untreated lattice, so a modified layer can be strained. Energies have no zero-point, thermal or spin–orbit terms, and none is a barrier. These values haven't been checked against measurements."], "members": [{"member": "F", "r²SCAN+rVV10": 0.28, "RPBE": 0.28, "rev-vdW-DF2": 0.27, "HSE06": 0.3}, {"member": "Cl", "r²SCAN+rVV10": 0.48, "RPBE": 0.48, "rev-vdW-DF2": 0.45, "HSE06": 0.5}, {"member": "Br", "r²SCAN+rVV10": 0.54, "RPBE": 0.54, "rev-vdW-DF2": 0.5, "HSE06": 0.56}], "agreement": {"margin": 0.03, "all methods": {"on_each_member's_sign": {"agree": 3, "disagree": 0}, "on_each_pair's_order": {"agree": 3, "disagree": 0}}, "RPBE against r²SCAN+rVV10": {"on_each_member's_sign": {"agree": 3, "disagree": 0}, "on_each_pair's_order": {"agree": 3, "disagree": 0}, "mean_difference": 0.0, "mean_absolute_difference_as_percent_of_the_mean_size": 0.0, "mean_absolute_difference_in_changes_between_members_as_percent_of_their_mean_size": 0.0}, "rev-vdW-DF2 against r²SCAN+rVV10": {"on_each_member's_sign": {"agree": 3, "disagree": 0}, "on_each_pair's_order": {"agree": 3, "disagree": 0}, "mean_difference": -0.0267, "mean_absolute_difference_as_percent_of_the_mean_size": 6.2, "mean_absolute_difference_in_changes_between_members_as_percent_of_their_mean_size": 11.5}, "HSE06 against r²SCAN+rVV10": {"on_each_member's_sign": {"agree": 3, "disagree": 0}, "on_each_pair's_order": {"agree": 3, "disagree": 0}, "mean_difference": 0.02, "mean_absolute_difference_as_percent_of_the_mean_size": 4.6, "mean_absolute_difference_in_changes_between_members_as_percent_of_their_mean_size": 0.0}}}]}